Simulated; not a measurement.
{"material": "P4₂/nmc ZrO₂(100) on P-3m1 Nd₂O₂S(0001)", "family": "junctions of semiconductors and insulators", "design": {"substrate": "Nd2O2S", "film": "ZrO2 P4_2/nmc", "fit": 1}, "method": "One abrupt interface between two stoichiometric slabs in vacuum, at 0 K, with the film strained to the substrate. Indices are on the axes of each space group's standard setting. Each crystal was relaxed beforehand in r²SCAN+rVV10 in VASP. The learned potential PET-MAD ranked its faces and endings, and with D3 chose the arrangement, and but for magnetic metals and some other magnets set the film's thinning and inner displacements and each slab's far face, which DFT holds as they are. r²SCAN+rVV10 in our DFT code (PAW, 480 eV, dipole correction) relaxed up to 6 Å on each side of the interface, and the same atoms of each slab alone, for up to three pairs of endings. The values are those of the pair with the highest work of separation less the cost of its two cuts, which is the potential's less what the bare slabs gain in DFT. Band edges are those of the unstrained bulk crystals in HSE06, plus any spin–orbit shift from r²SCAN in VASP, lined up by the atoms' potentials in each slab's middle, and followed to the interface along any field there.", "check_against_measurements": {"summary": "The valence offsets were compared with published measurements on 103 pairs, whatever face was measured, and the conduction offsets on 40, many of them derived from measured gaps. They were 0.91 and 0.93 eV off (root mean square). Half of the valence offsets were within 0.38 eV, but 19 missed by over 1 eV, and the worst by 3.9 eV. Sorted afterwards, those with a face that is said to be made neutral by a partly filled plane, or with a warning of a field, did no better than predicting no change, and those with a gap of over 6 eV were about 1.2 eV off. The work and the dipole are unchecked. About a fifth of the library was added after this comparison: most of its magnets, ordered alloys and semimetals, every crystal of over 24 atoms, and those with Pr, Nd or a noble gas.", "properties": {"valence offset": {"bar": "missed, with a mean error in a change of 0.92 eV, against a bar of 0.35 and 1.76 for predicting no change", "least_change_taken_as_resolved": "0.95 eV"}, "conduction offset": {"bar": "missed, with a mean error in a change of 0.70 eV, against a bar of 0.35 and 1.42 for predicting no change", "least_change_taken_as_resolved": "0.95 eV"}}}, "warnings": ["The 4f electrons of Nd are held in the core, as for a trivalent atom, by pslibrary's PAW files with an added f projector that was set by agreement with VASP.", "In real Nd₂O₂S, 4f levels can lie inside this gap, which may then be narrower by half an eV or more, and neither code has them.", "Nothing tests how far the two crystals would react in time, or whether this interface could be grown. Other faces, endings or oxygen contents can give very different values."], "caution": "Some of these results are doubtful; see the notes after them.", "substrate": {"formula": "Nd2O2S", "space_group": "P-3m1", "lattice_lengths_A": [3.958, 3.958, 6.808], "face": "(0001)", "cells_in_the_ending": 1, "outer_planes_before_relaxing": "O, Nd at 0.6 Å, S at 2.5 Å", "on_the_relaxed_bare_face": "each element's outermost atom lies at a depth of 0.0 Å for O, 0.6 Å for Nd and 2.5 Å for S", "hse06_gap_eV": 3.89, "r2scan_rvv10_gap_without_spin_orbit_coupling_eV": 3.18, "spin_orbit_coupling_included": true, "bare_ionisation_energy_eV": 5.6, "bare_electron_affinity_eV": 1.71}, "film": {"formula": "ZrO2", "space_group": "P4_2/nmc", "lattice_lengths_A": [3.596, 3.596, 5.201], "face": "(100)", "cells_in_the_ending": 1, "outer_planes_before_relaxing": "ZrO₂, ZrO₂ at 1.8 Å", "on_the_relaxed_bare_face": "each element's outermost atom lies at a depth of 0.0 Å for O and 0.3 Å for Zr", "note": "The lattice lengths are the unstrained crystal's, and the bare levels the strained film's.", "hse06_gap_eV": 5.69, "r2scan_rvv10_gap_without_spin_orbit_coupling_eV": 4.58, "spin_orbit_coupling_included": true, "bare_ionisation_energy_eV": 7.01, "bare_electron_affinity_eV": 1.32}, "fit": "4 cells of ZrO₂(100) on 5 of Nd₂O₂S(0001), with [010] along [1-100], in 67.8 Å² and 207 atoms; the film is strained by −4.7% and −4.9% in the plane and +3.8% along its normal", "values": {"valence_offset_eV": -1.31, "conduction_offset_eV": 0.49, "work_of_separation_J_per_m2": 1.91, "shortest_distance_across_A": 2.15, "interface_dipole_eV": 0.09, "alignment": "straddling (type I), with the lower conduction edge in Nd₂O₂S and the higher valence edge in Nd₂O₂S"}, "standard_errors": {}, "definitions": {"valence_offset_eV": "The film's valence edge less the substrate's.", "conduction_offset_eV": "The film's conduction edge less the substrate's.", "work_of_separation_J_per_m2": "The energy to part the interface into two relaxed slabs, with the film still strained.", "shortest_distance_across_A": "The shortest distance between an atom of the substrate and one of the film.", "interface_dipole_eV": "How far joining raises the film's levels against the substrate's, from where a common vacuum level puts them."}, "search": ["the learned potential PET-MAD, with D3's dispersion, relaxed 32 placings, and has a work of separation of 1.84 J/m² for this one", "Nd₂O₂S ends, before relaxing and in one cell of its face, in O, Nd at 0.6 Å, S at 2.5 Å", "ZrO₂ ends, before relaxing and in one cell of its face, in ZrO₂, ZrO₂ at 1.8 Å", "the potential has no spin, and was given La in place of Nd"], "other_endings": [], "bonding": "shortest distance across 2.15 Å (Zr–O, the film's atom first); contacts within 1.17 times their covalent radii and 0.7 Å of both atoms' shortest: Zr–O 5.9 per nm² at 2.15–2.20 Å, O–Nd 8.8 per nm² at 2.38–2.62 Å", "structure": {"cell_A": [[0.0, 6.855, 0.0], [-9.894, -3.427, 0.0], [0.0, 0.0, 53.76]], "symbols": "O Nd S Nd O O Nd S Nd O O Nd S Nd O O Nd S Nd O O Nd S Nd O O Nd S Nd O O Nd S Nd O O Nd S Nd O O Nd S Nd O O Nd S Nd O O Nd S Nd O O Nd S Nd O O Nd S Nd O O Nd S Nd O O Nd S Nd O Zr O O Zr O O Zr O O Zr O O Zr O O Zr O O Zr O O Zr O O Zr O O Zr O O Zr O O Zr O O Zr O O Zr O O Zr O O Zr O O Zr O O Zr O O Zr O O Zr O O Zr O O Zr O O Zr O O Zr O O Zr O O Zr O O Zr O O Zr O O Zr O O Zr O O Zr O O Zr O O Zr O O Zr O O Zr O O Zr O O Zr O O Zr O O Zr O O Zr O O Zr O O Zr O O Zr O O Zr O O", "substrate_atoms": 75, "positions_from_the_learned_potential_A": [[-7.92, 2.28, 6.94], [-5.94, 1.14, 7.54], [-7.92, 0.0, 9.53], [-7.92, 2.28, 11.51], [-5.94, 1.14, 12.18], [-7.92, 2.28, 13.94], [-5.94, 1.14, 14.56], [-7.92, -0.0, 16.47], [-7.92, 2.28, 18.38], [-5.94, 1.14, 18.99], [-7.92, 2.28, 20.75], [-5.93, 1.14, 21.43], [-7.89, 0.02, 23.42], [-7.76, 2.3, 25.53], [-5.52, 1.02, 26.09], [-3.96, 2.28, 6.94], [-1.98, 1.14, 7.54], [-3.96, 0.0, 9.53], [-3.96, 2.28, 11.51], [-1.98, 1.14, 12.18], [-3.96, 2.28, 13.94], [-1.98, 1.14, 14.56], [-3.96, -0.0, 16.47], [-3.96, 2.28, 18.38], [-1.98, 1.14, 18.99], [-3.96, 2.28, 20.75], [-1.98, 1.12, 21.44], [-4.01, -0.07, 23.38], [-3.82, 2.3, 25.15], [-1.99, 1.05, 25.64], [-5.94, -1.15, 6.94], [-3.96, 4.57, 7.54], [-5.94, 3.43, 9.53], [-5.94, -1.15, 11.51], [-3.96, 4.57, 12.18], [-5.94, -1.14, 13.94], [-3.96, 4.57, 14.56], [-5.94, 3.43, 16.47], [-5.94, -1.14, 18.38], [-3.96, 4.57, 18.99], [-5.94, -1.14, 20.75], [-3.97, 4.58, 21.42], [-5.97, 3.44, 23.41], [-6.08, -1.14, 25.44], [-4.2, 4.46, 26.05], [-0.0, 2.28, 6.94], [-7.92, -2.29, 7.54], [-0.0, 0.0, 9.53], [-0.01, 2.28, 11.51], [-7.92, -2.28, 12.18], [-0.0, 2.28, 13.94], [-7.92, -2.28, 14.56], [0.0, 0.0, 16.47], [-0.0, 2.28, 18.38], [-7.92, -2.28, 18.99], [-0.0, 2.28, 20.75], [-7.93, -2.29, 21.44], [-9.84, 3.37, 23.38], [-0.13, 2.3, 25.17], [-8.36, -2.41, 26.15], [-1.98, 5.71, 6.94], [-0.01, 4.57, 7.54], [-1.98, 3.43, 9.53], [-1.99, 5.71, 11.51], [-9.89, 1.14, 12.18], [-1.98, 5.71, 13.94], [-9.89, 1.14, 14.56], [-1.98, 3.43, 16.47], [-1.98, 5.71, 18.38], [-9.89, 1.14, 18.99], [-1.98, 5.71, 20.75], [-9.88, 1.16, 21.43], [-1.98, 3.55, 23.34], [-1.98, 5.75, 25.84], [-9.64, 1.05, 26.07], [-9.66, 0.88, 46.48], [-0.92, 2.6, 46.82], [-8.38, -0.83, 46.73], [-2.22, 2.59, 45.06], [-1.03, 4.31, 44.86], [-8.49, 0.88, 44.82], [-9.37, 0.88, 42.86], [-0.55, 2.59, 42.9], [-7.92, -0.83, 42.99], [-1.95, 2.59, 41.09], [-0.84, 4.31, 41.09], [-8.31, 0.88, 41.09], [-9.34, 0.88, 39.22], [-0.56, 2.59, 39.23], [-7.92, -0.84, 39.23], [-1.95, 2.59, 37.36], [-0.84, 4.31, 37.36], [-8.31, 0.88, 37.36], [-9.34, 0.88, 35.49], [-0.56, 2.59, 35.49], [-7.92, -0.84, 35.49], [-1.95, 2.59, 33.63], [-0.84, 4.31, 33.63], [-8.31, 0.88, 33.63], [-9.38, 0.88, 31.84], [-0.56, 2.6, 31.85], [-7.97, -0.87, 31.76], [-2.07, 2.53, 29.52], [-0.88, 4.24, 29.78], [-8.31, 1.0, 30.03], [-9.44, 0.85, 28.21], [-0.7, 2.49, 27.76], [-8.16, -0.76, 28.26], [-4.71, 0.88, 46.48], [-5.87, -0.83, 46.82], [-3.43, -0.83, 46.73], [-7.17, -0.83, 45.06], [-5.98, 0.88, 44.86], [-3.54, 0.88, 44.82], [-4.43, 0.88, 42.86], [-5.49, -0.83, 42.9], [-2.97, -0.83, 42.99], [-6.9, -0.83, 41.09], [-5.78, 0.88, 41.09], [-3.36, 0.88, 41.09], [-4.39, 0.88, 39.22], [-5.51, -0.84, 39.23], [-2.98, -0.84, 39.23], [-6.9, -0.83, 37.36], [-5.78, 0.88, 37.36], [-3.36, 0.88, 37.36], [-4.39, 0.88, 35.49], [-5.51, -0.84, 35.49], [-2.98, -0.84, 35.49], [-6.9, -0.83, 33.63], [-5.78, 0.88, 33.63], [-3.36, 0.88, 33.63], [-4.36, 0.88, 31.81], [-5.53, -0.81, 31.83], [-3.01, -0.85, 31.72], [-7.01, -0.86, 29.95], [-5.8, 0.77, 29.83], [-3.38, 0.89, 29.87], [-4.68, 0.83, 28.12], [-5.75, -0.97, 27.82], [-3.22, -0.75, 27.97], [-9.66, -2.55, 46.48], [-0.92, 6.02, 46.82], [-8.38, 2.6, 46.73], [-2.22, 6.02, 45.06], [-1.03, 0.88, 44.86], [-8.49, -2.55, 44.82], [-9.37, -2.55, 42.86], [-0.55, 6.02, 42.9], [-7.92, 2.6, 42.99], [-1.95, 6.02, 41.09], [-0.84, 0.88, 41.09], [-8.31, -2.55, 41.09], [-9.34, -2.55, 39.22], [-0.56, 6.02, 39.23], [-7.92, 2.59, 39.23], [-1.95, 6.02, 37.36], [-0.84, 0.88, 37.36], [-8.31, -2.55, 37.36], [-9.34, -2.55, 35.49], [-0.56, 6.02, 35.49], [-7.92, 2.59, 35.49], [-1.95, 6.02, 33.63], [-0.84, 0.88, 33.63], [-8.31, -2.55, 33.63], [-9.4, -2.55, 31.83], [-0.62, 6.01, 31.68], [-7.96, 2.64, 31.85], [-2.0, 6.06, 29.76], [-0.82, 0.94, 29.86], [-8.28, -2.67, 29.93], [-9.28, -2.58, 28.15], [-0.76, 6.1, 27.96], [-8.13, 2.45, 27.93], [-4.71, 4.31, 46.48], [-5.87, 2.6, 46.82], [-3.43, 2.6, 46.73], [-7.17, 2.59, 45.06], [-5.98, 4.31, 44.86], [-3.54, 4.31, 44.82], [-4.43, 4.31, 42.86], [-5.49, 2.59, 42.9], [-2.97, 2.6, 42.99], [-6.9, 2.59, 41.09], [-5.78, 4.31, 41.09], [-3.36, 4.31, 41.09], [-4.39, 4.3, 39.22], [-5.51, 2.59, 39.23], [-2.98, 2.59, 39.23], [-6.9, 2.59, 37.36], [-5.78, 4.31, 37.36], [-3.36, 4.31, 37.36], [-4.39, 4.3, 35.49], [-5.51, 2.59, 35.49], [-2.98, 2.59, 35.49], [-6.9, 2.59, 33.63], [-5.78, 4.31, 33.63], [-3.36, 4.31, 33.63], [-4.38, 4.3, 31.77], [-5.54, 2.56, 31.66], [-3.0, 2.61, 31.74], [-6.91, 2.58, 29.94], [-5.76, 4.4, 29.98], [-3.32, 4.28, 29.84], [-4.51, 4.29, 28.17], [-5.72, 2.67, 28.18], [-3.28, 2.5, 27.81]], "relaxed_positions_A": [[-7.92, 2.28, 6.94], [-5.94, 1.14, 7.54], [-7.92, 0.0, 9.53], [-7.92, 2.28, 11.51], [-5.94, 1.14, 12.18], [-7.92, 2.28, 13.94], [-5.94, 1.14, 14.56], [-7.92, 0.0, 16.47], [-7.92, 2.28, 18.38], [-5.94, 1.14, 18.99], [-7.92, 2.28, 20.75], [-5.93, 1.13, 21.37], [-7.9, 0.01, 23.31], [-7.81, 2.3, 25.3], [-5.58, 1.07, 25.91], [-3.96, 2.28, 6.94], [-1.98, 1.14, 7.54], [-3.96, 0.0, 9.53], [-3.96, 2.28, 11.51], [-1.98, 1.14, 12.18], [-3.96, 2.28, 13.94], [-1.98, 1.14, 14.56], [-3.96, 0.0, 16.47], [-3.96, 2.28, 18.38], [-1.98, 1.14, 18.99], [-3.96, 2.28, 20.75], [-1.98, 1.12, 21.38], [-4.01, -0.07, 23.28], [-3.83, 2.3, 25.0], [-1.99, 1.08, 25.47], [-5.94, -1.15, 6.94], [-3.96, 4.57, 7.54], [-5.94, 3.43, 9.53], [-5.94, -1.15, 11.51], [-3.96, 4.57, 12.18], [-5.94, -1.14, 13.94], [-3.96, 4.57, 14.56], [-5.94, 3.43, 16.47], [-5.94, -1.14, 18.38], [-3.96, 4.57, 18.99], [-5.94, -1.14, 20.75], [-3.97, 4.59, 21.36], [-5.97, 3.44, 23.31], [-6.04, -1.12, 25.24], [-4.15, 4.48, 25.84], [-0.0, 2.28, 6.94], [-7.92, -2.29, 7.54], [-0.0, 0.0, 9.53], [-0.01, 2.28, 11.51], [-7.92, -2.28, 12.18], [0.0, 2.28, 13.94], [-7.92, -2.28, 14.56], [0.0, 0.0, 16.47], [0.0, 2.28, 18.38], [-7.92, -2.28, 18.99], [0.0, 2.28, 20.75], [-7.92, -2.29, 21.37], [-9.84, 3.36, 23.28], [-0.14, 2.3, 25.01], [-8.3, -2.37, 25.94], [-1.98, 5.71, 6.94], [-0.01, 4.57, 7.54], [-1.98, 3.43, 9.53], [-1.99, 5.71, 11.51], [-9.89, 1.14, 12.18], [-1.98, 5.71, 13.94], [-9.89, 1.14, 14.56], [-1.98, 3.43, 16.47], [-1.98, 5.71, 18.38], [-9.89, 1.14, 18.99], [-1.98, 5.71, 20.75], [-9.89, 1.16, 21.36], [-1.98, 3.56, 23.25], [-1.98, 5.75, 25.62], [-9.71, 1.06, 25.85], [-9.65, 0.89, 46.3], [-0.91, 2.6, 46.64], [-8.36, -0.82, 46.56], [-2.21, 2.6, 44.88], [-1.02, 4.31, 44.69], [-8.47, 0.89, 44.64], [-9.36, 0.89, 42.68], [-0.53, 2.6, 42.72], [-7.9, -0.82, 42.81], [-1.94, 2.6, 40.91], [-0.82, 4.32, 40.92], [-8.3, 0.89, 40.91], [-9.32, 0.88, 39.05], [-0.54, 2.6, 39.05], [-7.91, -0.83, 39.05], [-1.94, 2.6, 37.18], [-0.82, 4.32, 37.18], [-8.3, 0.89, 37.18], [-9.32, 0.88, 35.32], [-0.54, 2.6, 35.32], [-7.91, -0.83, 35.32], [-1.94, 2.6, 33.45], [-0.82, 4.32, 33.45], [-8.3, 0.89, 33.45], [-9.36, 0.89, 31.63], [-0.54, 2.61, 31.67], [-7.95, -0.87, 31.55], [-2.05, 2.53, 29.26], [-0.85, 4.24, 29.58], [-8.29, 1.03, 29.82], [-9.44, 0.87, 27.98], [-0.69, 2.49, 27.54], [-8.17, -0.75, 28.06], [-4.7, 0.89, 46.3], [-5.86, -0.83, 46.64], [-3.42, -0.82, 46.56], [-7.15, -0.83, 44.88], [-5.96, 0.89, 44.69], [-3.52, 0.89, 44.64], [-4.41, 0.89, 42.68], [-5.48, -0.83, 42.72], [-2.95, -0.82, 42.81], [-6.88, -0.83, 40.91], [-5.77, 0.89, 40.92], [-3.35, 0.89, 40.91], [-4.37, 0.88, 39.05], [-5.49, -0.83, 39.05], [-2.96, -0.83, 39.05], [-6.88, -0.83, 37.18], [-5.77, 0.89, 37.18], [-3.35, 0.89, 37.18], [-4.37, 0.88, 35.32], [-5.49, -0.83, 35.32], [-2.96, -0.83, 35.32], [-6.88, -0.83, 33.45], [-5.77, 0.89, 33.45], [-3.35, 0.89, 33.45], [-4.33, 0.88, 31.6], [-5.5, -0.8, 31.68], [-2.98, -0.84, 31.51], [-7.01, -0.85, 29.73], [-5.77, 0.76, 29.65], [-3.35, 0.91, 29.65], [-4.69, 0.84, 27.91], [-5.76, -0.97, 27.6], [-3.21, -0.75, 27.76], [-9.65, -2.54, 46.3], [-0.91, 6.03, 46.64], [-8.36, 2.6, 46.56], [-2.21, 6.03, 44.88], [-1.02, 0.89, 44.69], [-8.47, -2.54, 44.64], [-9.36, -2.54, 42.68], [-0.53, 6.03, 42.72], [-7.9, 2.6, 42.81], [-1.94, 6.03, 40.91], [-0.82, 0.89, 40.92], [-8.3, -2.54, 40.91], [-9.32, -2.55, 39.05], [-0.54, 6.02, 39.05], [-7.91, 2.6, 39.05], [-1.94, 6.03, 37.18], [-0.82, 0.89, 37.18], [-8.3, -2.54, 37.18], [-9.32, -2.55, 35.32], [-0.54, 6.02, 35.32], [-7.91, 2.6, 35.32], [-1.94, 6.03, 33.45], [-0.82, 0.89, 33.45], [-8.3, -2.54, 33.45], [-9.38, -2.55, 31.63], [-0.6, 6.01, 31.5], [-7.94, 2.65, 31.67], [-1.99, 6.07, 29.55], [-0.79, 0.95, 29.67], [-8.25, -2.69, 29.7], [-9.23, -2.59, 27.92], [-0.75, 6.11, 27.75], [-8.12, 2.45, 27.66], [-4.7, 4.32, 46.3], [-5.86, 2.6, 46.64], [-3.42, 2.6, 46.56], [-7.15, 2.6, 44.88], [-5.96, 4.31, 44.69], [-3.52, 4.31, 44.64], [-4.41, 4.31, 42.68], [-5.48, 2.6, 42.72], [-2.95, 2.6, 42.81], [-6.88, 2.6, 40.91], [-5.77, 4.32, 40.92], [-3.35, 4.32, 40.91], [-4.37, 4.31, 39.05], [-5.49, 2.6, 39.05], [-2.96, 2.6, 39.05], [-6.88, 2.6, 37.18], [-5.77, 4.32, 37.18], [-3.35, 4.32, 37.18], [-4.37, 4.31, 35.32], [-5.49, 2.6, 35.32], [-2.96, 2.6, 35.32], [-6.88, 2.6, 33.45], [-5.77, 4.32, 33.45], [-3.35, 4.32, 33.45], [-4.36, 4.31, 31.57], [-5.52, 2.56, 31.47], [-2.98, 2.61, 31.57], [-6.87, 2.59, 29.76], [-5.72, 4.44, 29.8], [-3.3, 4.26, 29.62], [-4.49, 4.31, 27.95], [-5.71, 2.68, 28.02], [-3.29, 2.5, 27.56]], "largest_force_eV_per_A": 0.059}, "notes_on_the_results": {"warnings": ["The slab of Nd₂O₂S carries a field, by which its levels are put 0.13 eV higher at the interface than in its middle. The values are less sure for that.", "In the slab of ZrO₂, the elements' potentials have shifted from the bulk's by amounts that differ by 0.34 eV, and their mean places its edges."]}, "run_times": ["structure search with the learned potential PET-MAD and D3 (207 atoms): 820 s on 16 vCPUs (AMD EPYC).", "r²SCAN+rVV10 potentials and edges of a bulk crystal in our DFT code, 2 runs (5 to 6 atoms): 4 to 6 s each on 16 vCPUs (AMD EPYC).", "HSE06 band edges of a bulk crystal in our DFT code (5 atoms): 36 s on 16 vCPUs (AMD EPYC).", "HSE06 band edges of a bulk crystal in our DFT code (6 atoms): 6 s on 16 vCPUs (AMD EPYC).", "r²SCAN+rVV10 relaxation of a slab in our DFT code, 3 runs (75 to 207 atoms): 123 to 1,337 s each on 16 vCPUs (Intel Xeon).", "r²SCAN+rVV10 single point of a slab in our DFT code, 3 runs (75 to 207 atoms): 78 to 388 s each on 16 vCPUs (Intel Xeon)."]}